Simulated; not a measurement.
{"formula": "YGe2", "space_group": "Cmmm", "property": "Bader charges", "method": {"name": "r²SCAN, with Bader's analysis of the density", "program": "our DFT code", "known_error": "In our tests on over 100 crystals, our DFT code's and VASP's mean charges of an element differed by 0.01 e in the median, and by about 0.3 e at most, in perchlorates, where our DFT code's match a calculation with all the electrons."}, "notes": ["Sites are numbered by element in the order of the structure's list, and are given only where an element's atoms differ by 0.05 e or more.", "A Bader charge is not an oxidation state: in a salt it's usually smaller, and in an alloy it also counts how the atoms share the space.", "Our own script averages the atoms' charges, and gives any maximum of the density on a bond between two like atoms of a non-metal or metalloid to those atoms.", "Electrons between the atoms, as in an electride, count as an atom's unless the density has a maximum there.", "The remaining notes are on the crystal's structure and ground state.", "A crystal with this formula and space group has been made, but this one began from another, predicted structure, and needn't have the same arrangement of atoms."], "caution": "The crystal's structure or ground state is in some doubt; see the notes after the results.", "values": {"mean_charges_e": {"Y": 1.64, "Ge": -0.82}, "charges_of_unlike_sites_e": {"Ge1": -0.71, "Ge2": -0.7, "Ge3": -0.94}, "mean_basin_volumes_Å3": {"Y": 15.7, "Ge": 24.4}}, "structure": {"cell": {"a": 3.912, "b": 16.53, "c": 3.987}, "sites": [["Y", "4i", 0, 0.3611, 0], ["Ge", "2a", 0, 0, 0], ["Ge", "2c", 0.5, 0, 0.5], ["Ge", "4j", 0, 0.203, 0.5]], "relaxed_in": "r²SCAN", "starting_structure": "a guess, made by putting other elements into a known structure and scaling its cell"}, "ground_state": {"method": "r²SCAN", "program": "our DFT code", "energy_above_hull_meV_per_atom": 44, "magnetic_order": "none"}, "notes_on_the_results": {"notes": ["The remaining notes are on the crystal's structure and ground state.", "Another structure of this formula, one built by analogy with a form of TmGe₂, in space group Cmcm, lies 10 meV per atom below the crystal."]}, "run_times": {"this_property": ["Our DFT code, r²SCAN single point with Bader charges (6 atoms, 720 k-points): 18 s on 4 vCPUs (AMD EPYC)."]}}